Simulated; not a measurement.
{"material": "Cmcm AgCuS(010) on F-43m GaP(110)", "family": "junctions of semiconductors and insulators", "design": {"substrate": "GaP", "film": "AgCuS", "fit": 1}, "method": "One abrupt interface between two stoichiometric slabs in vacuum, at 0 K, with the film strained to the substrate. Indices are on the axes of each space group's standard setting. Each crystal was relaxed beforehand in r²SCAN+rVV10 in VASP. The learned potential PET-MAD ranked its faces and endings, and with D3 chose the arrangement, and but for magnetic metals and some other magnets set the film's thinning and inner displacements and each slab's far face, which DFT holds as they are. r²SCAN+rVV10 in our DFT code (PAW, 480 eV, dipole correction) relaxed up to 6 Å on each side of the interface, and the same atoms of each slab alone, for up to three pairs of endings. The values are those of the pair with the highest work of separation less the cost of its two cuts, which is the potential's less what the bare slabs gain in DFT. Band edges are those of the unstrained bulk crystals in HSE06, plus any spin–orbit shift from r²SCAN in VASP, lined up by the atoms' potentials in each slab's middle, and followed to the interface along any field there.", "check_against_measurements": {"summary": "The valence offsets were compared with published measurements on 103 pairs, whatever face was measured, and the conduction offsets on 40, many of them derived from measured gaps. They were 0.91 and 0.93 eV off (root mean square). Half of the valence offsets were within 0.38 eV, but 19 missed by over 1 eV, and the worst by 3.9 eV. Sorted afterwards, those with a face that is said to be made neutral by a partly filled plane, or with a warning of a field, did no better than predicting no change, and those with a gap of over 6 eV were about 1.2 eV off. The work and the dipole are unchecked. About a fifth of the library was added after this comparison: most of its magnets, ordered alloys and semimetals, every crystal of over 24 atoms, and those with Pr, Nd or a noble gas.", "properties": {"valence offset": {"bar": "missed, with a mean error in a change of 0.92 eV, against a bar of 0.35 and 1.76 for predicting no change", "least_change_taken_as_resolved": "0.95 eV"}, "conduction offset": {"bar": "missed, with a mean error in a change of 0.70 eV, against a bar of 0.35 and 1.42 for predicting no change", "least_change_taken_as_resolved": "0.95 eV"}}}, "known_limit": "Our DFT code often warns that a k-mesh, which is shifted off Γ, lacks the crystal's symmetry. For 107 bulk crystals with that warning, the HSE06 gaps were within 0.1 eV of VASP's. Its effect on the slabs is untested.", "warnings": ["Nothing tests how far the two crystals would react in time, or whether this interface could be grown. Other faces, endings or oxygen contents can give very different values."], "caution": "Some of these results are doubtful; see the notes after them.", "substrate": {"formula": "GaP", "space_group": "F-43m", "lattice_lengths_A": [5.434, 5.434, 5.434], "face": "(110)", "cells_in_the_ending": 1, "outer_planes_before_relaxing": "GaP, GaP at 1.9 Å", "on_the_relaxed_bare_face": "each element's outermost atom lies at a depth of 0.0 Å for P and 0.6 Å for Ga", "hse06_gap_eV": 2.21, "r2scan_rvv10_gap_without_spin_orbit_coupling_eV": 1.79, "spin_orbit_coupling_included": true, "bare_ionisation_energy_eV": 5.75, "bare_electron_affinity_eV": 3.54}, "film": {"formula": "AgCuS", "space_group": "Cmcm", "lattice_lengths_A": [3.934, 6.718, 8.112], "face": "(010)", "cells_in_the_ending": 1, "outer_planes_before_relaxing": "S, Ag₂Cu at 1.3 Å, Cu at 1.6 Å, S at 2.7 Å", "on_the_relaxed_bare_face": "each element's outermost atom lies at a depth of 0.0 Å for S, 1.1 Å for Cu and 1.4 Å for Ag", "note": "The lattice lengths are the unstrained crystal's, and the bare levels the strained film's.", "hse06_gap_eV": 1.13, "r2scan_rvv10_gap_without_spin_orbit_coupling_eV": 0.47, "spin_orbit_coupling_included": true, "bare_ionisation_energy_eV": 5.76, "bare_electron_affinity_eV": 4.63}, "fit": "2 cells of AgCuS(010) on 3 of GaP(110), with [100] along [1-10], in 62.6 Å² and 144 atoms; the film is strained by +0.5% and −2.3% in the plane and +1.6% along its normal", "values": {"valence_offset_eV": 0.59, "conduction_offset_eV": -0.5, "work_of_separation_J_per_m2": 1.03, "shortest_distance_across_A": 2.21, "interface_dipole_eV": 0.59, "alignment": "straddling (type I), with the lower conduction edge in AgCuS and the higher valence edge in AgCuS"}, "standard_errors": {}, "definitions": {"valence_offset_eV": "The film's valence edge less the substrate's.", "conduction_offset_eV": "The film's conduction edge less the substrate's.", "work_of_separation_J_per_m2": "The energy to part the interface into two relaxed slabs, with the film still strained.", "shortest_distance_across_A": "The shortest distance between an atom of the substrate and one of the film.", "interface_dipole_eV": "How far joining raises the film's levels against the substrate's, from where a common vacuum level puts them."}, "search": ["the learned potential PET-MAD, with D3's dispersion, relaxed 32 placings, and has a work of separation of 1.10 J/m² for this one", "GaP ends, before relaxing and in one cell of its face, in GaP, GaP at 1.9 Å", "AgCuS ends, before relaxing and in one cell of its face, in S, Ag₂Cu at 1.3 Å, Cu at 1.6 Å, S at 2.7 Å"], "other_endings": [], "bonding": "shortest distance across 2.21 Å (Cu–P, the film's atom first); contacts within 1.17 times their covalent radii and 0.7 Å of both atoms' shortest: Cu–P 1.6 per nm² at 2.21 Å, S–Ga 3.2 per nm² at 2.29–2.34 Å, Ag–P 3.2 per nm² at 2.34–2.47 Å", "structure": {"cell_A": [[3.843, 0.0, 0.0], [0.0, 16.303, 0.0], [0.0, 0.0, 56.0]], "symbols": "Ga P Ga P Ga P Ga P Ga P Ga P Ga P Ga P Ga P Ga P Ga P Ga P Ga P Ga P Ga P Ga P Ga P Ga P Ga P Ga P Ga P Ga P Ga P Ga P Ga P Ga P Ga P Ga P Ga P Ga P S Cu Ag Ag Cu S S Cu Ag Ag Cu S S Cu Ag Ag Cu S S Cu Ag Ag Cu S S Cu Ag Ag Cu S S Cu Ag Ag Cu S S Cu Ag Ag Cu S S Cu Ag Ag Cu S S Cu Ag Ag Cu S S Cu Ag Ag Cu S S Cu Ag Ag Cu S S Cu Ag Ag Cu S S Cu Ag Ag Cu S S Cu Ag Ag Cu S", "substrate_atoms": 60, "positions_from_the_learned_potential_A": [[1.92, 2.34, 7.58], [3.84, 1.2, 6.98], [3.84, 0.0, 9.02], [1.92, 4.08, 9.11], [1.92, 2.7, 11.04], [3.84, 1.34, 11.0], [0.0, 0.0, 12.94], [1.92, 4.08, 12.94], [1.92, 2.72, 14.86], [0.0, 1.36, 14.86], [0.0, 0.0, 16.78], [1.92, 4.08, 16.78], [1.92, 2.72, 18.7], [0.0, 1.36, 18.7], [0.0, 16.28, 20.56], [1.92, 4.07, 20.63], [1.95, 2.73, 22.57], [0.01, 1.38, 22.45], [3.77, 16.12, 24.09], [2.03, 3.82, 24.61], [1.92, 7.77, 7.58], [3.84, 6.64, 6.98], [3.84, 5.44, 9.02], [1.92, 9.51, 9.11], [1.92, 8.14, 11.04], [3.84, 6.77, 11.0], [0.0, 5.43, 12.94], [1.92, 9.51, 12.94], [1.92, 8.15, 14.86], [0.0, 6.79, 14.86], [0.0, 5.43, 16.78], [1.92, 9.51, 16.78], [1.92, 8.15, 18.7], [0.0, 6.79, 18.7], [3.84, 5.44, 20.63], [1.92, 9.49, 20.63], [1.92, 8.12, 22.58], [0.01, 6.73, 22.59], [0.1, 5.19, 24.38], [1.81, 9.58, 24.38], [1.92, 13.21, 7.58], [3.84, 12.07, 6.98], [3.84, 10.87, 9.02], [1.92, 14.95, 9.11], [1.92, 13.57, 11.04], [3.84, 12.2, 11.0], [0.0, 10.87, 12.94], [1.92, 14.94, 12.94], [1.92, 13.59, 14.86], [0.0, 12.23, 14.86], [0.0, 10.87, 16.78], [1.92, 14.94, 16.78], [1.92, 13.59, 18.7], [0.0, 12.23, 18.7], [3.84, 10.85, 20.62], [1.92, 14.95, 20.62], [1.9, 13.6, 22.54], [3.82, 12.28, 22.52], [3.72, 10.87, 24.39], [1.84, 14.93, 24.6], [3.25, 0.91, 49.02], [1.33, 0.91, 47.9], [3.25, 2.9, 47.62], [3.25, 7.08, 47.62], [1.33, 4.97, 47.17], [3.25, 4.99, 46.33], [1.32, 0.92, 45.58], [3.25, 0.91, 44.44], [1.32, 2.92, 44.16], [1.32, 7.06, 44.18], [3.24, 4.99, 44.03], [1.32, 4.99, 42.86], [3.24, 0.92, 42.18], [1.32, 0.92, 41.03], [3.24, 2.95, 40.81], [3.24, 7.03, 40.82], [1.32, 4.99, 40.61], [3.24, 4.99, 39.45], [1.32, 0.92, 38.77], [3.24, 0.92, 37.62], [1.32, 2.95, 37.4], [1.32, 7.03, 37.41], [3.24, 4.99, 37.2], [1.32, 4.99, 36.04], [3.24, 0.92, 35.36], [1.32, 0.92, 34.2], [3.24, 2.95, 33.99], [3.24, 7.03, 34.0], [1.32, 4.99, 33.78], [3.24, 4.99, 32.63], [1.32, 0.92, 31.95], [3.24, 0.71, 30.63], [1.38, 2.72, 30.37], [1.33, 6.89, 30.73], [3.36, 4.84, 30.39], [1.45, 4.81, 29.27], [3.4, 0.83, 28.3], [1.55, 15.86, 28.62], [2.56, 2.48, 26.6], [2.65, 8.45, 26.23], [1.94, 5.34, 27.18], [3.82, 6.19, 26.44], [3.25, 9.06, 49.02], [1.33, 9.06, 47.9], [3.25, 11.05, 47.62], [3.25, 15.23, 47.62], [1.33, 13.12, 47.17], [3.25, 13.14, 46.33], [1.32, 9.07, 45.58], [3.25, 9.06, 44.44], [1.32, 11.07, 44.16], [1.32, 15.21, 44.18], [3.24, 13.14, 44.03], [1.32, 13.15, 42.86], [3.24, 9.07, 42.18], [1.32, 9.07, 41.03], [3.24, 11.1, 40.81], [3.24, 15.18, 40.82], [1.32, 13.14, 40.61], [3.24, 13.15, 39.45], [1.32, 9.07, 38.77], [3.24, 9.07, 37.62], [1.32, 11.1, 37.4], [1.32, 15.18, 37.41], [3.24, 13.14, 37.2], [1.32, 13.15, 36.04], [3.24, 9.07, 35.36], [1.32, 9.07, 34.2], [3.24, 11.1, 33.99], [3.24, 15.18, 34.0], [1.32, 13.14, 33.78], [3.24, 13.15, 32.63], [1.32, 9.07, 31.95], [3.27, 9.28, 30.86], [1.36, 11.24, 30.55], [1.36, 14.93, 31.18], [3.31, 13.13, 30.23], [1.4, 13.52, 29.09], [2.8, 8.51, 28.8], [0.87, 7.65, 28.05], [3.26, 10.9, 28.39], [3.58, 15.13, 26.76], [1.72, 13.34, 26.18], [3.67, 12.16, 26.32]], "relaxed_positions_A": [[1.92, 2.34, 7.58], [3.84, 1.2, 6.98], [3.84, 0.0, 9.02], [1.92, 4.08, 9.11], [1.92, 2.7, 11.04], [3.84, 1.34, 11.0], [0.0, 0.0, 12.94], [1.92, 4.08, 12.94], [1.92, 2.72, 14.86], [0.0, 1.36, 14.86], [0.0, 0.0, 16.78], [1.92, 4.08, 16.78], [1.92, 2.72, 18.7], [0.0, 1.36, 18.7], [0.01, 16.28, 20.56], [1.92, 4.09, 20.62], [1.96, 2.73, 22.54], [0.02, 1.4, 22.42], [3.78, 16.16, 24.09], [2.04, 3.8, 24.6], [1.92, 7.77, 7.58], [3.84, 6.64, 6.98], [3.84, 5.44, 9.02], [1.92, 9.51, 9.11], [1.92, 8.14, 11.04], [3.84, 6.77, 11.0], [0.0, 5.43, 12.94], [1.92, 9.51, 12.94], [1.92, 8.15, 14.86], [0.0, 6.79, 14.86], [0.0, 5.43, 16.78], [1.92, 9.51, 16.78], [1.92, 8.15, 18.7], [0.0, 6.79, 18.7], [3.84, 5.45, 20.64], [1.92, 9.48, 20.64], [1.92, 8.12, 22.6], [0.02, 6.73, 22.62], [0.11, 5.17, 24.41], [1.83, 9.57, 24.42], [1.92, 13.21, 7.58], [3.84, 12.07, 6.98], [3.84, 10.87, 9.02], [1.92, 14.95, 9.11], [1.92, 13.57, 11.04], [3.84, 12.2, 11.0], [0.0, 10.87, 12.94], [1.92, 14.94, 12.94], [1.92, 13.59, 14.86], [0.0, 12.23, 14.86], [0.0, 10.87, 16.78], [1.92, 14.94, 16.78], [1.92, 13.59, 18.7], [0.0, 12.23, 18.7], [3.84, 10.86, 20.63], [1.92, 14.95, 20.62], [1.9, 13.62, 22.55], [3.83, 12.29, 22.54], [3.74, 10.87, 24.4], [1.86, 14.98, 24.6], [3.26, 0.94, 49.12], [1.34, 0.94, 48.0], [3.25, 2.92, 47.72], [3.25, 7.1, 47.72], [1.33, 5.0, 47.27], [3.25, 5.02, 46.42], [1.33, 0.94, 45.68], [3.25, 0.94, 44.54], [1.33, 2.95, 44.26], [1.33, 7.08, 44.28], [3.25, 5.01, 44.13], [1.33, 5.02, 42.96], [3.25, 0.94, 42.28], [1.33, 0.94, 41.13], [3.25, 2.98, 40.91], [3.25, 7.06, 40.92], [1.33, 5.02, 40.71], [3.25, 5.02, 39.55], [1.33, 0.94, 38.87], [3.25, 0.94, 37.71], [1.32, 2.98, 37.5], [1.33, 7.06, 37.51], [3.25, 5.02, 37.29], [1.33, 5.02, 36.14], [3.25, 0.94, 35.46], [1.33, 0.94, 34.3], [3.25, 2.98, 34.08], [3.25, 7.06, 34.1], [1.33, 5.02, 33.88], [3.25, 5.02, 32.73], [1.33, 0.94, 32.05], [3.25, 0.76, 30.69], [1.37, 2.76, 30.51], [1.29, 6.93, 30.79], [3.34, 4.87, 30.49], [1.43, 4.83, 29.39], [3.38, 0.79, 28.35], [1.52, 15.89, 28.75], [2.55, 2.49, 26.63], [2.63, 8.34, 26.24], [1.96, 5.41, 27.34], [3.85, 6.13, 26.49], [3.26, 9.09, 49.12], [1.34, 9.09, 48.0], [3.25, 11.07, 47.72], [3.25, 15.25, 47.72], [1.33, 13.15, 47.27], [3.25, 13.17, 46.42], [1.33, 9.09, 45.68], [3.25, 9.09, 44.54], [1.33, 11.1, 44.26], [1.33, 15.23, 44.28], [3.25, 13.17, 44.13], [1.33, 13.17, 42.96], [3.25, 9.09, 42.28], [1.33, 9.09, 41.13], [3.25, 11.13, 40.91], [3.25, 15.21, 40.92], [1.33, 13.17, 40.71], [3.25, 13.17, 39.55], [1.33, 9.09, 38.87], [3.25, 9.09, 37.71], [1.32, 11.13, 37.5], [1.33, 15.21, 37.51], [3.25, 13.17, 37.29], [1.33, 13.17, 36.14], [3.25, 9.09, 35.46], [1.33, 9.09, 34.3], [3.25, 11.13, 34.08], [3.25, 15.21, 34.1], [1.33, 13.17, 33.88], [3.25, 13.17, 32.73], [1.33, 9.09, 32.05], [3.29, 9.14, 30.92], [1.36, 11.14, 30.49], [1.36, 14.97, 31.28], [3.32, 13.14, 30.38], [1.4, 13.48, 29.24], [2.74, 8.52, 28.85], [0.81, 7.66, 28.09], [3.27, 10.81, 28.3], [3.56, 14.96, 26.99], [1.73, 13.3, 26.03], [3.67, 12.18, 26.34]], "largest_force_eV_per_A": 0.029}, "notes_on_the_results": {"warnings": ["The joined cell has rearranged, moving an atom of Cu in AgCuS by 1.9 Å, and another search could end elsewhere.", "The crystals have begun to react or mix, and the values include that. These atoms have lost at least half of their shortest bonds to their own crystal, and are bonded to the other: 1 Ag of AgCuS (from Cu to P)."]}, "run_times": ["structure search with the learned potential PET-MAD and D3 (144 atoms): 437 s on 16 vCPUs (AMD EPYC).", "r²SCAN+rVV10 potentials and edges of a bulk crystal in our DFT code, 2 runs (2 to 6 atoms): 3 to 9 s each on 16 vCPUs (AMD EPYC).", "HSE06 band edges of a bulk crystal in our DFT code, 2 runs (2 to 6 atoms): 8 to 13 s each on 16 vCPUs (AMD EPYC, Intel Xeon).", "r²SCAN+rVV10 relaxation of a slab in our DFT code, 3 runs (60 to 144 atoms): 39 to 747 s each on 16 vCPUs (Intel Xeon).", "r²SCAN+rVV10 single point of a slab in our DFT code, 3 runs (60 to 144 atoms): 50 to 500 s each on 16 vCPUs (AMD EPYC, Intel Xeon)."]}